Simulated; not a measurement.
{"title": "Ordered monolayers of R–COOH (R = undec-10-enyl) on bare NiAl(110)", "method": "Plane-wave PAW DFT in VASP 6.6.1, at 0 K with no vibrations. rev-vdW-DF2 relaxed the structures, and r²SCAN+rVV10, optB88-vdW and BEEF-vdW are single points on those. The three vdW-DFs use VASP's recommended PAW datasets at 500 eV, and r²SCAN+rVV10 harder ones at 600 eV. The single points have real-space projectors, a dipole correction and on a metal a finer mesh of k-points than the relaxations. Smearing is Gaussian, of 0.15 eV on a metal and otherwise 0.03, and energies are extrapolated to none. At each density, rigid molecules with extended chains were packed from random starts, the learned potential PET-MAD-S with D3 relaxed and varied the best of those, and DFT relaxed the lowest few. The free molecule is the lowest of up to four conformers, with its chain extended.", "known_errors": "This kind of calculation missed our marks against measured monolayers, each of which was compared at its measured density, or else at the one with the lowest energy per molecule. For 33 layers the change of work function was off by 0.5 to 0.6 eV (69 to 87%, by the functional), mostly too negative, which is about as poor as guessing one value. Only 8 of those were measured from a clean face, and there rev-vdW-DF2 was off by 0.4 eV (56%). The tilts of 22 were off by 23° (109%), mostly too large. The thicknesses of 13 were off by 18%, and the densities of 18 by 19%, both mostly too small. The energies are unchecked. A second, harder search of 55 random layers found a packing over 0.1 eV lower for 3 of them, by up to 0.3 eV (16%). It moved their changes of work function, which depend strongly on the packing, by about 0.14 eV (12%) on average, and by up to 1.6 eV. Finer k-points moved 16 layers' energies by at most 0.02 eV (0.3% on average). The layer is a perfect crystal with at most three molecules in its cell, on a flat face. So small a cell can space the heads unevenly, which overstates a layer's crowding. A real layer has disordered chains, domains and pinholes, and may rebuild the face, as thiolates do on Cu, Ag and Au by binding adatoms. The search started from the stated form of the head, with acidic protons free to move, so another form may be lower. No barrier to forming the layer, or to its falling apart, was calculated. The energies leave out the entropy that a gas loses on binding, and any solvent, so they don't by themselves say which density forms. ", "face": {"name": "bare NiAl(110)", "made": "The slab was cut from the bulk crystal, with 4 atomic layers. The lowest 2 are held at the bulk's places. It keeps the lattice constants of r²SCAN+rVV10, and was relaxed again in each layer's own cell."}, "molecule": {"formula": "C₁₂H₂₂O₂", "smiles": "OC(=O)CCCCCCCCCC=C", "R": "undec-10-enyl"}, "equation": "R–COOH → RCOO* + ½ H₂", "notation": "* marks what is on the face, and a negative energy is downhill from the clean face and the gas. A tilt is from the face's normal, and the thickness runs from the clean face's highest atom to each molecule's highest, both other than H, and is averaged over the cell's molecules. The change of work function is that of the vacuum level over the face, against that under the slab.", "layers": [{"molecules_per_nm²": 4.33, "area_per_molecule_Å²": 23.1, "molecules_in_the_cell": 1, "k_points": "9×9", "energy_of_the_equation_per_molecule_eV": {"rev-vdW-DF2": -2.36, "r²SCAN+rVV10": -2.34, "optB88-vdW": -2.87, "BEEF-vdW": -2.12}, "energy_per_area_in_rev-vdW-DF2_eV_per_nm²": -10.2, "change_of_work_function_eV": {"rev-vdW-DF2": -1.48, "r²SCAN+rVV10": -1.63, "optB88-vdW": -1.46, "BEEF-vdW": -1.4}, "work_function_of_the_clean_slab_eV": {"rev-vdW-DF2": 4.95, "r²SCAN+rVV10": 4.9, "optB88-vdW": 4.92, "BEEF-vdW": 4.93}, "tilt_of_each_tail_degrees": [39], "thickness_Å": 13.6, "gauche_bonds_within_the_cell's_tails": 0, "each_molecule's_bonds_to_the_face_Å": ["O–Al 1.90, O–Al 1.91"], "packings_relaxed_with_the_potential": 80, "DFT's_other_packings_above_it_eV_per_molecule": [0.02, 0.06]}, {"molecules_per_nm²": 3.46, "area_per_molecule_Å²": 28.9, "molecules_in_the_cell": 2, "k_points": "5×6", "energy_of_the_equation_per_molecule_eV": {"rev-vdW-DF2": -2.28, "r²SCAN+rVV10": -2.28, "optB88-vdW": -2.76, "BEEF-vdW": -2.05}, "energy_per_area_in_rev-vdW-DF2_eV_per_nm²": -7.9, "change_of_work_function_eV": {"rev-vdW-DF2": -1.37, "r²SCAN+rVV10": -1.5, "optB88-vdW": -1.35, "BEEF-vdW": -1.3}, "work_function_of_the_clean_slab_eV": {"rev-vdW-DF2": 4.89, "r²SCAN+rVV10": 4.86, "optB88-vdW": 4.88, "BEEF-vdW": 4.89}, "tilt_of_each_tail_degrees": [51, 53], "thickness_Å": 11.4, "gauche_bonds_within_the_cell's_tails": 0, "each_molecule's_bonds_to_the_face_Å": ["O–Al 1.89, O–Al 1.91", "O–Al 1.90, O–Al 1.91"], "packings_relaxed_with_the_potential": 80, "DFT's_other_packings_above_it_eV_per_molecule": [0.12, 0.18]}], "between_the_densities": {"molecules_per_nm²_with_the_lowest_energy_per_molecule": {"rev-vdW-DF2": 4.33, "r²SCAN+rVV10": 4.33, "optB88-vdW": 4.33, "BEEF-vdW": 4.33}, "one_density_is_within_0.05_eV_of_the_lowest_in_every_method": true, "energy_of_each_added_molecule_eV": {"from 3.46 to 4.33 per nm²": {"rev-vdW-DF2": -2.7, "r²SCAN+rVV10": -2.6, "optB88-vdW": -3.3, "BEEF-vdW": -2.4}}, "note": "An added molecule's energy is a small difference between two layers, which magnifies their errors several times."}, "structure_of_one_layer": {"molecules_per_nm²": 4.33, "cell_Å": [[-2.857, 4.041, 0.0], [-2.857, -4.041, 0.0], [0.0, 0.0, 42.0]], "atoms_Å": ["Ni -2.86 2.02 1.00 held", "Al -4.29 0.00 1.00 held", "Ni 0.00 0.00 3.02 held", "Al -1.43 -2.02 3.02 held", "Ni -2.86 -2.02 5.03", "Al -1.43 0.00 5.02", "Ni -2.87 -0.02 6.88", "Al -1.42 2.04 7.39", "Ni -2.86 -2.02 1.00 held", "Al -1.43 0.00 1.00 held", "Ni -2.86 0.00 3.02 held", "Al -1.43 2.02 3.02 held", "Ni -2.85 2.02 5.14", "Al -4.29 0.00 5.01", "Ni 0.01 0.04 6.89", "Al -1.44 -1.99 7.36", "O -1.73 1.88 9.27", "C -2.88 1.73 9.83", "O -3.99 1.92 9.23", "C -2.91 1.23 11.24", "C -4.31 1.04 11.81", "C -4.30 0.42 13.21", "C -5.70 0.23 13.79", "C -5.70 -0.42 15.18", "C -7.09 -0.59 15.77", "C -7.10 -1.24 17.16", "C -8.50 -1.39 17.74", "C -8.51 -1.98 19.16", "C -9.90 -2.14 19.70", "C -10.38 -1.51 20.78", "H -2.28 1.89 11.87", "H -2.37 0.26 11.22", "H -4.90 0.42 11.12", "H -4.83 2.02 11.84", "H -3.78 -0.56 13.17", "H -3.69 1.04 13.90", "H -6.21 1.21 13.85", "H -6.31 -0.38 13.10", "H -5.08 0.19 15.87", "H -5.19 -1.40 15.12", "H -7.71 -1.20 15.08", "H -7.59 0.39 15.83", "H -6.47 -0.64 17.84", "H -6.61 -2.23 17.10", "H -9.12 -2.02 17.07", "H -9.00 -0.40 17.77", "H -7.91 -1.34 19.83", "H -8.00 -2.97 19.14", "H -10.56 -2.81 19.14", "H -9.75 -0.83 21.37", "H -11.41 -1.66 21.11"]}, "run_times": ["rev-vdW-DF2 relaxation of a molecule in VASP, with the learned potential PET-MAD-S choosing the steps, 4 runs (36 atoms): 355 to 685 s each on 32 vCPUs (AMD EPYC, Intel Xeon).", "single points of a molecule in VASP, in rev-vdW-DF2, optB88-vdW, BEEF-vdW (36 atoms): 365 s on 32 vCPUs (AMD EPYC).", "single points of a molecule in VASP, in r²SCAN+rVV10 (36 atoms): 386 s on 32 vCPUs (AMD EPYC).", "rev-vdW-DF2 relaxation of a molecule in VASP, with the learned potential PET-MAD-S choosing the steps (2 atoms): 160 s on 8 vCPUs (AMD EPYC).", "single points of a molecule in VASP, in rev-vdW-DF2, optB88-vdW, BEEF-vdW (2 atoms): 206 s on 8 vCPUs (AMD EPYC).", "single points of a molecule in VASP, in r²SCAN+rVV10 (2 atoms): 183 s on 8 vCPUs (AMD EPYC).", "search over packings with the learned potential PET-MAD-S and D3 (51 atoms): 256 s on 16 vCPUs (AMD EPYC).", "rev-vdW-DF2 relaxation in VASP, with the learned potential PET-MAD-S choosing the steps, 6 runs (51 to 110 atoms): 1,062 to 6,310 s each on 32 vCPUs (AMD EPYC, Intel Xeon).", "rev-vdW-DF2 relaxation in VASP, with the learned potential PET-MAD-S choosing the steps, 6 runs (16 to 40 atoms): 409 to 1,402 s each on 16 vCPUs (AMD EPYC, Intel Xeon).", "single points in VASP, in rev-vdW-DF2, optB88-vdW, BEEF-vdW, 4 runs (51 to 110 atoms): 1,072 to 5,425 s each on 32 vCPUs (AMD EPYC, Intel Xeon).", "single points in VASP, in rev-vdW-DF2, optB88-vdW, BEEF-vdW, 4 runs (16 to 40 atoms): 1,307 to 3,992 s each on 16 vCPUs (AMD EPYC).", "single points in VASP, in r²SCAN+rVV10, 4 runs (16 to 110 atoms): 2,711 to 7,129 s each on 32 vCPUs (AMD EPYC, Intel Xeon).", "single points in VASP, in rev-vdW-DF2, with spin, 2 runs (51 to 110 atoms): 637 to 1,151 s each on 32 vCPUs (AMD EPYC, Intel Xeon).", "search over packings with the learned potential PET-MAD-S and D3 (110 atoms): 739 s on 32 vCPUs (AMD EPYC)."]}